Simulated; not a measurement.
{"series": "Single impacts of F on bare Cu(111), along the normal, aimed at a point 0.1 Å from the highest Cu atom", "what_changes": "the impact's energy", "about": "These values are gathered from the members' own records, and the series may have further members that aren't given here. A pair of members is compared in the methods that have both. The methods disagree on it if two put it in opposite orders, each by more than any stated margin, and it's otherwise too close to tell if one is within that margin. Signs are counted likewise. A percentage is null where the mean size is within the margin. Agreement between methods doesn't show that they're right.", "quantities": [{"quantity": "the projectile's greatest depth beneath the host's highest atom, in Å", "methods_and_checks": ["Each value is from one trajectory of a neutral atom into a slab at rest, by Born–Oppenheimer dynamics in VASP in the functional that is named. It hasn't been checked against measurements."], "members": [{"member": "5 eV", "note": "Its own record lists a doubt.", "r²SCAN": -1.26}, {"member": "25 eV", "note": "Its own record lists a doubt.", "r²SCAN": -1.01}]}, {"quantity": "the greatest kinetic energy of any of the slab's atoms, in eV", "methods_and_checks": ["Each value is from one trajectory of a neutral atom into a slab at rest, by Born–Oppenheimer dynamics in VASP in the functional that is named. It hasn't been checked against measurements."], "members": [{"member": "5 eV", "note": "Its own record lists a doubt.", "r²SCAN": 5.02}, {"member": "25 eV", "note": "Its own record lists a doubt.", "r²SCAN": 18.31}]}, {"quantity": "the potential energy at the step with the greatest force on the projectile, in eV", "methods_and_checks": ["Single points in VASP on structures from one r²SCAN trajectory for each member, counted from the slab at rest and the projectile far away. All the methods share those structures, and what an impact leaves is partly chance, so their agreement doesn't make a jump between members a trend. No such energy has been checked against a measurement."], "members": [{"member": "5 eV", "note": "Its own record lists a doubt.", "r²SCAN": 3.44, "r²SCAN+rVV10": 3.35, "PBEsol": 2.92, "RPBE": 4.07}, {"member": "25 eV", "note": "Its own record lists a doubt.", "r²SCAN": 18.71, "r²SCAN+rVV10": 18.6, "PBEsol": 17.82, "RPBE": 19.42}], "agreement": {"margin": 0.2, "all methods": {"on_each_member's_sign": {"agree": 2, "disagree": 0}, "on_each_pair's_order": {"agree": 1, "disagree": 0}}, "r²SCAN+rVV10 against r²SCAN": {"on_each_member's_sign": {"agree": 2, "disagree": 0}, "on_each_pair's_order": {"agree": 1, "disagree": 0}, "mean_difference": -0.1, "mean_absolute_difference_as_percent_of_the_mean_size": 0.9, "mean_absolute_difference_in_changes_between_members_as_percent_of_their_mean_size": 0.1}, "PBEsol against r²SCAN": {"on_each_member's_sign": {"agree": 2, "disagree": 0}, "on_each_pair's_order": {"agree": 1, "disagree": 0}, "mean_difference": -0.705, "mean_absolute_difference_as_percent_of_the_mean_size": 6.4, "mean_absolute_difference_in_changes_between_members_as_percent_of_their_mean_size": 2.4}, "RPBE against r²SCAN": {"on_each_member's_sign": {"agree": 2, "disagree": 0}, "on_each_pair's_order": {"agree": 1, "disagree": 0}, "mean_difference": 0.67, "mean_absolute_difference_as_percent_of_the_mean_size": 6.0, "mean_absolute_difference_in_changes_between_members_as_percent_of_their_mean_size": 0.5}}}]}